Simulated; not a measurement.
{"material": "C2/c Pd₅B₂(100) on I-42d AgInSe₂(101)", "family": "metals on semiconductors and insulators", "design": {"substrate": "AgInSe2", "film": "Pd5B2", "fit": 1}, "method": "One abrupt interface between two stoichiometric slabs in vacuum, at 0 K, with the film strained to the substrate. Indices are on the axes of each space group's standard setting. Each crystal was relaxed beforehand in r²SCAN+rVV10 in VASP. The learned potential PET-MAD ranked its faces and endings, and with D3 chose the arrangement, and but for magnetic metals and some other magnets set the film's thinning and inner displacements and each slab's far face, which DFT holds as they are. r²SCAN+rVV10 in our DFT code (PAW, 480 eV, dipole correction) relaxed up to 6 Å on each side of the interface, and the same atoms of each slab alone, for up to three pairs of endings. The values are those of the pair with the highest work of separation less the cost of its two cuts, which is the potential's less what the bare slabs gain in DFT. Band edges are those of the unstrained bulk crystals in HSE06, plus any spin–orbit shift from r²SCAN in VASP, lined up by the atoms' potentials in each slab's middle, and followed to the interface along any field there.", "check_against_measurements": {"summary": "The barriers were compared with published measurements on 249 pairs, whatever face was measured and with a pair's two barriers related by its measured gap, and were 0.45 eV off for electrons and 0.53 for holes (root mean square), with the largest misses on wide gaps. Their differences between two substrates under one metal beat predicting none, though for electrons only narrowly without the gaps of over 5 eV, but those between two metals on one substrate didn't: they were 0.44 eV off against 0.38, though 70% of those measured at 0.2 eV or more had the right sign. The works were compared with those of 62 pairs, mostly from liquid drops on ceramics or glass and then raised by 28% (the median by which the solid metals' calculated surface energies exceed their liquids' measured surface tensions), and were 0.76 J/m² too high on average, most of all on nitrides, SiC and diamond, and their differences were worse than predicting none (1.04 against 0.54 J/m²). The dipole is unchecked. Where two metals' barriers were calculated to differ by 0.65 eV or more, the measured difference was typically a third of that, so a ranking of metals is the calculation's, and may not hold in real contacts. The 25 electron barriers that were calculated at 0.6 eV or less, with 1.5 eV or more for holes, were 0.5 eV too low on average. About a fifth of the library was added after this comparison: most of its magnets, ordered alloys and semimetals, every crystal of over 24 atoms, and those with Pr, Nd or a noble gas. Eleven electron barriers with those metals, seven of them Cr's, were then 0.77 eV off, or 0.43 without Cr on BN, which was 2.2 eV too low. Three more were stopped unfinished.", "properties": {"electron barrier": {"bar": "missed, with an error in a change of substrate of 0.63 eV, against a bar of 0.40 and 1.31 for predicting no change", "least_change_taken_as_resolved": "0.65 eV"}, "hole barrier": {"bar": "missed, with an error in a change of substrate of 0.80 eV, against a bar of 0.40 and 1.71 for predicting no change", "least_change_taken_as_resolved": "0.8 eV"}}, "failed": {"a barrier's change between two metals on one substrate": "an error of 0.44 eV, against a bar of 0.40 and 0.38 for predicting no change", "work of separation": "an error in a change of 1.04 J/m², against a bar of 0.45 and 0.54 for predicting no change"}}, "warnings": ["Nothing tests whether the two crystals would react, or whether this interface could be grown. Other faces, endings or oxygen contents can give very different values."], "caution": "Some of these results are doubtful; see the notes after them.", "substrate": {"formula": "AgInSe2", "space_group": "I-42d", "lattice_lengths_A": [6.128, 6.128, 11.779], "face": "(101)", "cells_in_the_ending": 1, "outer_planes_before_relaxing": "Se, In at 0.7 Å, Se at 1.3 Å, In at 2.0 Å", "hse06_gap_eV": 0.88, "r2scan_rvv10_gap_without_spin_orbit_coupling_eV": 0.36, "spin_orbit_coupling_included": true, "bare_ionisation_energy_eV": 5.94, "bare_electron_affinity_eV": 5.05}, "film": {"formula": "Pd5B2", "space_group": "C2/c", "lattice_lengths_A": [12.818, 4.963, 5.477], "face": "(100)", "cells_in_the_ending": 1, "outer_planes_before_relaxing": "Pd₂, Pd₂B₂ at 1.3 Å, Pd₂ at 2.7 Å", "note": "The lattice lengths are the unstrained crystal's, and the bare levels the strained film's.", "bare_work_function_eV": 4.45}, "fit": "3 cells of Pd₅B₂(100) on 2 of AgInSe₂(101), with [01-1] along [11-1], in 81.4 Å² and 164 atoms; the film is strained by +2.0% and −2.1% in the plane and +0.5% along its normal", "values": {"electron_barrier_eV": 0.28, "hole_barrier_eV": 0.61, "work_of_separation_J_per_m2": 1.63, "shortest_distance_across_A": 2.49, "interface_dipole_eV": -0.88}, "standard_errors": {"work_of_separation_J_per_m2": 0.03, "electron_barrier_eV": 0.19, "hole_barrier_eV": 0.19, "interface_dipole_eV": 0.12, "shortest_distance_across_A": 0.03}, "definitions": {"electron_barrier_eV": "The substrate's conduction edge less the Fermi level.", "hole_barrier_eV": "The Fermi level less the substrate's valence edge.", "work_of_separation_J_per_m2": "The energy to part the interface into two relaxed slabs, with the film still strained.", "shortest_distance_across_A": "The shortest distance between an atom of the substrate and one of the film.", "interface_dipole_eV": "How far joining raises the film's levels against the substrate's, from where a common vacuum level puts them.", "standard_errors": "Rough allowances for tied endings, a field in a slab, charge in r²SCAN's bands or a semimetal's gap on the k-mesh. They aren't statistical, and leave out the method's own error."}, "search": ["the learned potential PET-MAD, with D3's dispersion, relaxed 96 placings of 6 pairs of endings, and has a work of separation of 1.57 J/m² for this one", "AgInSe₂ ends, before relaxing and in one cell of its face, in Se, In at 0.7 Å, Se at 1.3 Å, In at 2.0 Å", "Pd₅B₂ ends, before relaxing and in one cell of its face, in Pd₂, Pd₂B₂ at 1.3 Å, Pd₂ at 2.7 Å"], "other_endings": ["in the same DFT with AgInSe₂ ending in Ag, Se at 0.7 Å, Ag at 1.4 Å, Se at 2.1 Å and Pd₅B₂ ending in Pd₂, Pd₂B₂ at 1.4 Å, Pd₂ at 2.7 Å, which ranks 0.05 J/m² behind: electron barrier −0.10 eV, hole barrier 0.98 eV, dipole −0.64 eV and work of separation 1.63 J/m² (its joined cell's furthest atom, of Ag, moved 2.82 Å; less sure, for charge in r²SCAN's own bands, a negative barrier, a rearranged joined cell and a rearranged bare slab)", "in the same DFT with Pd₅B₂ ending in Pd₂, Pd₂B₂ at 1.4 Å, Pd₂ at 2.7 Å, which ranks 0.12 J/m² behind: electron barrier 0.23 eV, hole barrier 0.66 eV, dipole −1.07 eV and work of separation 1.56 J/m² (its joined cell's furthest atom, of Se, moved 1.94 Å; less sure, for charge in r²SCAN's own bands and a rearranged joined cell)", "another pair of endings ties with the first, in this ranking or in the potential's alone, so its values could have come first"], "bonding": "shortest distance across 2.49 Å (Pd–Se, the film's atom first); contacts within 1.17 times their covalent radii and 0.7 Å of both atoms' shortest: Pd–Se 9.8 per nm² at 2.49–2.73 Å, Pd–In 11.1 per nm² at 2.65–2.94 Å", "structure": {"cell_A": [[-3.064, 6.639, 0.0], [-9.192, -6.639, 0.0], [0.0, 0.0, 51.84]], "symbols": "Ag Se Ag Se In Se In Se Ag Se Ag Se In Se In Se Ag Se Ag Se In Se In Se Ag Se Ag Se In Se In Se Ag Se Ag Se In Se In Se Ag Se Ag Se In Se In Se Ag Se Ag Se In Se In Se Ag Se Ag Se In Se In Se Ag Se Ag Se In Se In Se Ag Se Ag Se In Se In Se Pd Pd B B Pd Pd Pd Pd B B Pd Pd Pd Pd Pd Pd B B Pd Pd Pd Pd B B Pd Pd Pd Pd Pd Pd B B Pd Pd Pd Pd B B Pd Pd Pd Pd Pd Pd B B Pd Pd Pd Pd B B Pd Pd Pd Pd Pd Pd B B Pd Pd Pd Pd B B Pd Pd Pd Pd Pd Pd B B Pd Pd Pd Pd B B Pd Pd Pd Pd", "substrate_atoms": 80, "positions_from_the_learned_potential_A": [[-3.19, 6.38, 7.43], [-1.97, 1.22, 6.72], [-9.51, -4.09, 8.15], [-10.56, -1.58, 8.49], [-2.97, 0.57, 8.99], [-4.49, 2.54, 9.82], [-3.04, 4.62, 10.45], [-7.66, -0.05, 11.1], [-9.19, -4.67, 11.81], [-10.76, -2.66, 12.49], [-9.19, -0.65, 13.17], [-4.6, 1.38, 13.88], [-3.06, 3.38, 14.53], [-7.63, -1.25, 15.21], [-9.19, -5.87, 15.89], [-1.53, 2.76, 16.54], [-9.19, -1.85, 17.24], [-4.63, 0.17, 17.92], [-3.06, 2.18, 18.6], [-7.66, -2.43, 19.31], [-3.06, 6.21, 19.96], [-1.5, 1.58, 20.64], [-9.19, -3.04, 21.32], [-10.72, -1.05, 21.97], [-3.06, 0.98, 22.68], [-4.63, 3.0, 23.36], [-3.06, 5.01, 24.04], [-1.53, 0.4, 24.75], [-9.19, -4.24, 25.4], [-10.69, -2.23, 26.08], [-9.19, -0.22, 26.76], [-4.6, 1.78, 27.41], [-3.18, 3.88, 28.02], [-7.56, -0.54, 28.74], [-9.52, -5.31, 29.23], [-10.65, -3.11, 30.04], [-9.1, -1.15, 30.75], [-3.74, 1.08, 31.38], [-10.47, -3.74, 32.55], [-6.98, -0.36, 32.32], [-6.25, -0.26, 7.43], [-8.1, 1.22, 6.72], [-6.44, 2.54, 8.15], [-4.43, -1.58, 8.49], [-9.09, 0.57, 8.99], [-7.56, -4.1, 9.82], [-6.11, -2.02, 10.45], [-1.54, -0.05, 11.1], [-6.13, 1.96, 11.81], [-4.63, -2.66, 12.49], [-3.06, -0.65, 13.17], [-7.66, -5.26, 13.88], [-6.13, -3.26, 14.53], [-4.56, 5.39, 15.21], [-6.13, 0.77, 15.89], [-7.66, 2.76, 16.54], [-3.06, -1.85, 17.24], [-10.76, 0.17, 17.92], [-9.19, 2.18, 18.6], [-4.6, 4.21, 19.31], [-6.13, -0.43, 19.96], [-7.63, 1.58, 20.64], [-6.13, 3.59, 21.32], [-4.6, -1.05, 21.97], [-9.19, 0.98, 22.68], [-7.69, -3.64, 23.36], [-6.13, -1.63, 24.04], [-7.66, 0.4, 24.75], [-6.13, 2.4, 25.4], [-4.56, -2.23, 26.08], [-3.06, -0.22, 26.76], [-7.66, -4.86, 27.41], [-6.31, -2.7, 28.02], [-1.68, -0.84, 28.85], [-5.84, 1.39, 29.83], [-7.75, 3.21, 30.0], [-3.34, -1.42, 30.9], [-10.84, 0.77, 31.28], [-8.95, 2.33, 32.16], [-4.46, 4.5, 32.48], [-1.85, -1.15, 45.08], [-2.81, 3.41, 45.12], [-2.88, 5.4, 44.63], [-3.43, -2.43, 44.64], [-10.17, -1.24, 43.81], [-5.2, 2.85, 43.82], [-3.47, 4.73, 42.63], [-3.3, -1.55, 42.64], [-10.97, -2.04, 41.35], [-5.14, 3.93, 41.36], [-1.63, 0.33, 41.25], [-3.79, 2.26, 41.24], [-3.34, -1.47, 39.98], [-3.57, 4.7, 39.96], [-5.27, 2.88, 38.8], [-10.24, -1.22, 38.8], [-3.09, 3.07, 38.51], [-1.77, -0.69, 38.51], [-3.4, -1.38, 37.28], [-3.65, 4.71, 37.28], [-3.87, 2.15, 36.32], [-1.56, 0.48, 36.35], [-4.24, -2.37, 35.02], [-3.44, 5.98, 35.01], [-5.04, 4.53, 34.89], [-2.12, 4.14, 34.88], [-1.69, 0.39, 33.6], [-3.93, 2.17, 33.58], [-9.0, -3.37, 45.08], [-9.96, 1.2, 45.12], [-6.96, -3.45, 44.63], [-1.39, 2.0, 44.64], [-5.06, -3.45, 43.81], [-9.29, -6.0, 43.82], [-7.55, -4.12, 42.63], [-10.45, -3.76, 42.64], [-8.93, 2.38, 41.35], [-9.22, -4.92, 41.36], [-8.78, -1.89, 41.25], [-10.94, 0.05, 41.24], [-10.49, -3.68, 39.98], [-7.65, -4.15, 39.96], [-9.36, -5.97, 38.79], [-5.13, -3.44, 38.83], [-10.25, 0.85, 38.5], [-8.92, -2.91, 38.51], [-10.55, -3.6, 37.29], [-7.76, -4.15, 37.25], [-11.01, -0.09, 36.33], [-8.71, -1.74, 36.31], [-2.23, 2.0, 35.0], [-7.53, -2.95, 35.03], [-9.14, -4.35, 34.82], [-9.27, 1.97, 34.85], [-8.78, -1.77, 33.56], [-11.06, -0.01, 33.65], [-6.96, 1.06, 45.08], [-4.85, -1.01, 45.12], [-4.92, 0.97, 44.63], [-8.54, -0.21, 44.64], [-3.02, 0.97, 43.81], [-7.24, -1.57, 43.82], [-5.51, 0.3, 42.63], [-8.41, 0.66, 42.64], [-3.82, 0.17, 41.35], [-7.18, -0.49, 41.36], [-6.73, 2.54, 41.25], [-5.83, -2.17, 41.24], [-8.45, 0.74, 39.98], [-5.61, 0.27, 39.96], [-7.33, -1.54, 38.79], [-3.09, 1.0, 38.8], [-5.15, -1.37, 38.49], [-6.88, 1.52, 38.5], [-8.52, 0.82, 37.28], [-5.71, 0.29, 37.26], [-5.9, -2.31, 36.39], [-6.68, 2.69, 36.39], [-9.38, -0.17, 34.98], [-5.5, 1.48, 35.1], [-7.12, 0.15, 34.81], [-4.19, -0.25, 34.85], [-6.7, 2.72, 33.66], [-5.97, -2.17, 33.7]], "relaxed_positions_A": [[-3.19, 6.38, 7.43], [-1.97, 1.22, 6.72], [-9.51, -4.09, 8.15], [-10.56, -1.58, 8.49], [-2.97, 0.57, 8.99], [-4.49, 2.54, 9.82], [-3.04, 4.62, 10.45], [-7.66, -0.05, 11.1], [-9.19, -4.67, 11.81], [-10.76, -2.66, 12.49], [-9.19, -0.65, 13.17], [-4.6, 1.38, 13.88], [-3.06, 3.38, 14.53], [-7.63, -1.25, 15.21], [-9.19, -5.87, 15.89], [-1.53, 2.76, 16.54], [-9.19, -1.85, 17.24], [-4.63, 0.17, 17.92], [-3.06, 2.18, 18.6], [-7.66, -2.43, 19.31], [-3.06, 6.21, 19.96], [-1.5, 1.58, 20.64], [-9.19, -3.04, 21.32], [-10.72, -1.05, 21.97], [-3.06, 0.98, 22.68], [-4.63, 3.0, 23.36], [-3.06, 5.01, 24.04], [-1.53, 0.4, 24.75], [-9.19, -4.24, 25.4], [-10.69, -2.23, 26.08], [-9.19, -0.22, 26.76], [-4.6, 1.78, 27.41], [-3.14, 3.85, 28.05], [-7.56, -0.57, 28.73], [-9.49, -5.35, 29.24], [-10.6, -3.14, 30.06], [-9.09, -1.14, 30.76], [-3.8, 1.09, 31.36], [-10.49, -3.74, 32.58], [-7.0, -0.34, 32.32], [-6.25, -0.26, 7.43], [-8.1, 1.22, 6.72], [-6.44, 2.54, 8.15], [-4.43, -1.58, 8.49], [-9.09, 0.57, 8.99], [-7.56, -4.1, 9.82], [-6.11, -2.02, 10.45], [-1.54, -0.05, 11.1], [-6.13, 1.96, 11.81], [-4.63, -2.66, 12.49], [-3.06, -0.65, 13.17], [-7.66, -5.26, 13.88], [-6.13, -3.26, 14.53], [-4.56, 5.39, 15.21], [-6.13, 0.77, 15.89], [-7.66, 2.76, 16.54], [-3.06, -1.85, 17.24], [-10.76, 0.17, 17.92], [-9.19, 2.18, 18.6], [-4.6, 4.21, 19.31], [-6.13, -0.43, 19.96], [-7.63, 1.58, 20.64], [-6.13, 3.59, 21.32], [-4.6, -1.05, 21.97], [-9.19, 0.98, 22.68], [-7.69, -3.64, 23.36], [-6.13, -1.63, 24.04], [-7.66, 0.4, 24.75], [-6.13, 2.4, 25.4], [-4.56, -2.23, 26.08], [-3.06, -0.22, 26.76], [-7.66, -4.86, 27.41], [-6.29, -2.72, 28.01], [-1.65, -0.86, 28.82], [-5.88, 1.34, 29.77], [-7.71, 3.23, 29.98], [-3.29, -1.4, 30.87], [-10.81, 0.78, 31.3], [-8.92, 2.36, 32.15], [-4.42, 4.58, 32.49], [-1.89, -1.15, 45.13], [-2.85, 3.42, 45.16], [-2.92, 5.41, 44.67], [-3.47, -2.42, 44.68], [-10.21, -1.23, 43.86], [-5.24, 2.86, 43.86], [-3.51, 4.74, 42.68], [-3.35, -1.54, 42.69], [-11.01, -2.04, 41.4], [-5.18, 3.94, 41.41], [-1.67, 0.33, 41.3], [-3.83, 2.27, 41.29], [-3.38, -1.46, 40.02], [-3.61, 4.71, 40.01], [-5.31, 2.88, 38.84], [-10.27, -1.21, 38.84], [-3.13, 3.07, 38.55], [-1.8, -0.68, 38.54], [-3.42, -1.39, 37.33], [-3.65, 4.72, 37.32], [-3.87, 2.15, 36.35], [-1.59, 0.48, 36.39], [-4.24, -2.37, 35.06], [-3.43, 5.97, 35.09], [-5.02, 4.51, 34.94], [-2.1, 4.12, 34.93], [-1.68, 0.39, 33.65], [-3.95, 2.15, 33.61], [-9.04, -3.36, 45.13], [-10.0, 1.21, 45.16], [-7.01, -3.45, 44.67], [-1.43, 2.01, 44.68], [-5.11, -3.44, 43.86], [-9.33, -5.99, 43.86], [-7.59, -4.12, 42.68], [-10.5, -3.76, 42.69], [-8.97, 2.39, 41.4], [-9.26, -4.91, 41.41], [-8.82, -1.88, 41.3], [-10.98, 0.06, 41.29], [-10.53, -3.67, 40.02], [-7.7, -4.14, 40.01], [-9.39, -5.97, 38.84], [-5.16, -3.43, 38.87], [-10.28, 0.85, 38.51], [-8.95, -2.89, 38.54], [-10.56, -3.61, 37.34], [-7.76, -4.13, 37.3], [-11.02, -0.07, 36.38], [-8.72, -1.73, 36.32], [-2.22, 1.99, 35.03], [-7.53, -2.95, 35.04], [-9.13, -4.36, 34.87], [-9.27, 1.97, 34.87], [-8.79, -1.77, 33.58], [-11.08, -0.06, 33.69], [-7.0, 1.07, 45.13], [-4.9, -1.0, 45.16], [-4.96, 0.98, 44.67], [-8.58, -0.21, 44.68], [-3.06, 0.98, 43.86], [-7.29, -1.56, 43.86], [-5.55, 0.31, 42.68], [-8.45, 0.67, 42.69], [-3.86, 0.18, 41.4], [-7.22, -0.48, 41.41], [-6.78, 2.55, 41.3], [-5.87, -2.16, 41.29], [-8.49, 0.75, 40.02], [-5.65, 0.28, 40.01], [-7.37, -1.54, 38.83], [-3.13, 1.01, 38.84], [-5.19, -1.37, 38.51], [-6.91, 1.52, 38.54], [-8.52, 0.82, 37.31], [-5.72, 0.29, 37.29], [-5.91, -2.3, 36.42], [-6.68, 2.7, 36.41], [-9.39, -0.15, 35.02], [-5.48, 1.5, 35.11], [-7.11, 0.17, 34.84], [-4.18, -0.27, 34.9], [-6.72, 2.75, 33.69], [-5.97, -2.15, 33.73]], "largest_force_eV_per_A": 0.016}, "notes_on_the_results": {"known_limit": "The crystals have begun to react or mix, which the values include, where atoms have lost at least half of their shortest bonds to their own crystal and are bonded to the other: 1 Se of AgInSe₂ (from In to Pd). Against measurements of liquid metals on crystals with a gap, this method's works of separation did worse than predicting no change. They are those of ideal, clean faces, and can be many times the measured ones, above all on diamond, SiC and nitrides. Our DFT code often warns that a k-mesh, which is shifted off Γ, lacks the crystal's symmetry. For 107 bulk crystals with that warning, the HSE06 gaps were within 0.1 eV of VASP's. Its effect on the slabs is untested.", "warnings": ["The joined cell has rearranged, moving an atom of Se in AgInSe₂ by 1.9 Å, and another search could end elsewhere."]}, "run_times": ["structure search with the learned potential PET-MAD and D3 (164 atoms): 570 s on 16 vCPUs (Intel Xeon).", "r²SCAN+rVV10 potentials and edges of a bulk crystal in our DFT code (8 atoms): 7 s on 16 vCPUs (AMD EPYC).", "HSE06 band edges of a bulk crystal in our DFT code (8 atoms): 14 s on 16 vCPUs (AMD EPYC).", "r²SCAN+rVV10 relaxation of a slab in our DFT code, 7 runs (80 to 164 atoms): 55 to 761 s each on 16 vCPUs (AMD EPYC, Intel Xeon).", "r²SCAN+rVV10 single point of a slab in our DFT code, 3 runs (164 atoms): 434 to 529 s each on 60 vCPUs (AMD EPYC, Intel Xeon).", "r²SCAN+rVV10 single point of a slab in our DFT code, 4 runs (80 to 84 atoms): 139 to 300 s each on 16 vCPUs (AMD EPYC, Intel Xeon)."]}